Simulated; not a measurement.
{"series": "Guests on sites of Al at the intrinsic stacking fault on (1 1 1) in zinc-blende AlAs", "what_changes": "the guest", "about": "These values are gathered from the members' own records, and the series may have further members that aren't given here. A pair of members is compared in the methods that have both. The methods disagree on it if two put it in opposite orders, each by more than any stated margin, and it's otherwise too close to tell if one is within that margin. Signs are counted likewise. A percentage is null where the mean size is within the margin. Agreement between methods doesn't show that they're right.", "quantities": [{"quantity": "the segregation energy on the site nearest the fault's middle, in eV", "methods_and_checks": [{"for": ["Be on a site of Al, at a charge of −1", "Mg on a site of Al, at a charge of −1", "Ca on a site of Al, at a charge of −1", "Mn on a site of Al, at a charge of −1", "Zn on a site of Al, at a charge of −1", "Cd on a site of Al, at a charge of −1"], "about": "Each energy is against a site far from the fault, and is negative where the fault binds the guest. The fault is polar: in r²SCAN an electron's potential energy steps by +0.049 eV across it, as the height rises towards the cation face. So a negative guest lies 0.049 eV higher anywhere above the fault, until free carriers screen the step. Its energies are shifted to count from the crystal on the other side, with the repeated cell's own field taken out. Every method takes r²SCAN's step, so they agree more than they otherwise would. r²SCAN relaxed a member in the DFT code, with plane waves and PAW, and any other functional is a single point on that structure, scaled to its own volume but for HSE06 and TASK. No segregation energy has been checked against a measurement."}, {"for": ["B on a site of Al, neutral", "Sc on a site of Al, neutral", "Fe on a site of Al, neutral", "Ga on a site of Al, neutral", "As on a site of Al, neutral", "In on a site of Al, neutral", "Sb on a site of Al, neutral", "Tl on a site of Al, neutral"], "about": "Each energy is against a site far from the fault, and is negative where the fault binds the guest. r²SCAN relaxed a member in the DFT code, with plane waves and PAW, and any other functional is a single point on that structure, scaled to its own volume but for HSE06 and TASK. No segregation energy has been checked against a measurement."}, {"for": ["C on a site of Al, at a charge of +1", "Si on a site of Al, at a charge of +1", "Ti on a site of Al, at a charge of +1", "Ge on a site of Al, at a charge of +1", "Zr on a site of Al, at a charge of +1", "Sn on a site of Al, at a charge of +1"], "about": "Each energy is against a site far from the fault, and is negative where the fault binds the guest. The fault is polar: in r²SCAN an electron's potential energy steps by +0.049 eV across it, as the height rises towards the cation face. So a positive guest lies 0.049 eV higher anywhere below the fault, until free carriers screen the step. Its energies are shifted to count from the crystal on the other side, with the repeated cell's own field taken out. Every method takes r²SCAN's step, so they agree more than they otherwise would. r²SCAN relaxed a member in the DFT code, with plane waves and PAW, and any other functional is a single point on that structure, scaled to its own volume but for HSE06 and TASK. No segregation energy has been checked against a measurement."}], "members": [{"member": "Be on a site of Al, at a charge of −1", "r2SCAN": 0.053, "HSE06": 0.049, "PBEsol": 0.049}, {"member": "B on a site of Al, neutral", "r2SCAN": 0.033, "HSE06": 0.026, "PBEsol": 0.023}, {"member": "C on a site of Al, at a charge of +1", "r2SCAN": 0.038, "HSE06": 0.029, "PBEsol": 0.028}, {"member": "Mg on a site of Al, at a charge of −1", "r2SCAN": -0.012, "HSE06": -0.011, "PBEsol": -0.007}, {"member": "Si on a site of Al, at a charge of +1", "r2SCAN": 0.038, "HSE06": 0.039, "PBEsol": 0.037}, {"member": "Ca on a site of Al, at a charge of −1", "r2SCAN": -0.132, "HSE06": -0.122, "PBEsol": -0.112}, {"member": "Sc on a site of Al, neutral", "r2SCAN": -0.081, "HSE06": -0.077, "PBEsol": -0.074}, {"member": "Ti on a site of Al, at a charge of +1", "r2SCAN": -0.019, "HSE06": -0.017, "PBEsol": -0.019}, {"member": "Mn on a site of Al, at a charge of −1", "r2SCAN": 0.01, "HSE06": 0.002, "PBEsol": 0.024}, {"member": "Fe on a site of Al, neutral", "r2SCAN": -0.003, "HSE06": -0.007, "PBEsol": 0.001}, {"member": "Zn on a site of Al, at a charge of −1", "r2SCAN": 0.032, "HSE06": 0.027, "PBEsol": 0.035}, {"member": "Ga on a site of Al, neutral", "r2SCAN": 0.009, "HSE06": 0.008, "PBEsol": 0.01}, {"member": "Ge on a site of Al, at a charge of +1", "r2SCAN": 0.039, "HSE06": 0.04, "PBEsol": 0.04}, {"member": "As on a site of Al, neutral", "r2SCAN": -0.143, "HSE06": -0.139, "PBEsol": -0.15}, {"member": "Zr on a site of Al, at a charge of +1", "r2SCAN": -0.08, "HSE06": -0.075, "PBEsol": -0.075}, {"member": "Cd on a site of Al, at a charge of −1", "r2SCAN": -0.003, "HSE06": -0.001, "PBEsol": 0.009}, {"member": "In on a site of Al, neutral", "r2SCAN": -0.018, "HSE06": -0.014, "PBEsol": -0.01}, {"member": "Sn on a site of Al, at a charge of +1", "r2SCAN": 0.02, "HSE06": 0.024, "PBEsol": 0.025}, {"member": "Sb on a site of Al, neutral", "r2SCAN": -0.22, "HSE06": -0.216, "PBEsol": -0.225}, {"member": "Tl on a site of Al, neutral", "r2SCAN": -0.015, "HSE06": -0.009, "PBEsol": -0.006}], "agreement": {"margin": 0.01, "all methods": {"on_each_member's_sign": {"agree": 13, "disagree": 0, "too_close_to_tell": 7}, "on_each_pair's_order": {"agree": 153, "disagree": 0, "too_close_to_tell": 37}}, "HSE06 against r2SCAN": {"on_each_member's_sign": {"agree": 15, "disagree": 0, "too_close_to_tell": 5}, "on_each_pair's_order": {"agree": 156, "disagree": 0, "too_close_to_tell": 34}, "mean_difference": 0.0005, "mean_absolute_difference_as_percent_of_the_mean_size": 8.6, "mean_absolute_difference_in_changes_between_members_as_percent_of_their_mean_size": 7.6}, "PBEsol against r2SCAN": {"on_each_member's_sign": {"agree": 13, "disagree": 0, "too_close_to_tell": 7}, "on_each_pair's_order": {"agree": 159, "disagree": 0, "too_close_to_tell": 31}, "mean_difference": 0.00285, "mean_absolute_difference_as_percent_of_the_mean_size": 13.1, "mean_absolute_difference_in_changes_between_members_as_percent_of_their_mean_size": 11.8}}}, {"quantity": "the segregation energy on the next site, 2.9 Å from the fault's middle, in eV", "methods_and_checks": [{"for": ["Be on a site of Al, at a charge of −1", "Mg on a site of Al, at a charge of −1", "Ca on a site of Al, at a charge of −1", "Mn on a site of Al, at a charge of −1", "Zn on a site of Al, at a charge of −1", "Cd on a site of Al, at a charge of −1"], "about": "Each energy is against a site far from the fault, and is negative where the fault binds the guest. The fault is polar: in r²SCAN an electron's potential energy steps by +0.049 eV across it, as the height rises towards the cation face. So a negative guest lies 0.049 eV higher anywhere above the fault, until free carriers screen the step. Its energies are shifted to count from the crystal on the other side, with the repeated cell's own field taken out. Every method takes r²SCAN's step, so they agree more than they otherwise would. r²SCAN relaxed a member in the DFT code, with plane waves and PAW, and any other functional is a single point on that structure, scaled to its own volume but for HSE06 and TASK. No segregation energy has been checked against a measurement."}, {"for": ["B on a site of Al, neutral", "Sc on a site of Al, neutral", "Fe on a site of Al, neutral", "Ga on a site of Al, neutral", "As on a site of Al, neutral", "In on a site of Al, neutral", "Sb on a site of Al, neutral", "Tl on a site of Al, neutral"], "about": "Each energy is against a site far from the fault, and is negative where the fault binds the guest. r²SCAN relaxed a member in the DFT code, with plane waves and PAW, and any other functional is a single point on that structure, scaled to its own volume but for HSE06 and TASK. No segregation energy has been checked against a measurement."}, {"for": ["C on a site of Al, at a charge of +1", "Si on a site of Al, at a charge of +1", "Ti on a site of Al, at a charge of +1", "Ge on a site of Al, at a charge of +1", "Zr on a site of Al, at a charge of +1", "Sn on a site of Al, at a charge of +1"], "about": "Each energy is against a site far from the fault, and is negative where the fault binds the guest. The fault is polar: in r²SCAN an electron's potential energy steps by +0.049 eV across it, as the height rises towards the cation face. So a positive guest lies 0.049 eV higher anywhere below the fault, until free carriers screen the step. Its energies are shifted to count from the crystal on the other side, with the repeated cell's own field taken out. Every method takes r²SCAN's step, so they agree more than they otherwise would. r²SCAN relaxed a member in the DFT code, with plane waves and PAW, and any other functional is a single point on that structure, scaled to its own volume but for HSE06 and TASK. No segregation energy has been checked against a measurement."}], "members": [{"member": "Be on a site of Al, at a charge of −1", "r2SCAN": 0.025, "HSE06": 0.022, "PBEsol": 0.025}, {"member": "B on a site of Al, neutral", "r2SCAN": 0.049, "HSE06": 0.045, "PBEsol": 0.044}, {"member": "C on a site of Al, at a charge of +1", "r2SCAN": 0.097, "HSE06": 0.092, "PBEsol": 0.088}, {"member": "Mg on a site of Al, at a charge of −1", "r2SCAN": -0.017, "HSE06": -0.019, "PBEsol": -0.016}, {"member": "Si on a site of Al, at a charge of +1", "r2SCAN": 0.058, "HSE06": 0.06, "PBEsol": 0.057}, {"member": "Ca on a site of Al, at a charge of −1", "r2SCAN": -0.039, "HSE06": -0.043, "PBEsol": -0.04}, {"member": "Sc on a site of Al, neutral", "r2SCAN": -0.035, "HSE06": -0.035, "PBEsol": -0.036}, {"member": "Ti on a site of Al, at a charge of +1", "r2SCAN": 0.007, "HSE06": 0.008, "PBEsol": 0.003}, {"member": "Mn on a site of Al, at a charge of −1", "r2SCAN": -0.012, "HSE06": -0.017, "PBEsol": -0.007}, {"member": "Fe on a site of Al, neutral", "r2SCAN": -0.013, "HSE06": -0.014, "PBEsol": -0.016}, {"member": "Zn on a site of Al, at a charge of −1", "r2SCAN": 0.003, "HSE06": -0.002, "PBEsol": 0.004}, {"member": "Ga on a site of Al, neutral", "r2SCAN": 0.002, "HSE06": 0.001, "PBEsol": 0.002}, {"member": "Ge on a site of Al, at a charge of +1", "r2SCAN": 0.049, "HSE06": 0.052, "PBEsol": 0.049}, {"member": "As on a site of Al, neutral", "r2SCAN": -0.038, "HSE06": -0.04, "PBEsol": -0.038}, {"member": "Zr on a site of Al, at a charge of +1", "r2SCAN": -0.007, "HSE06": -0.007, "PBEsol": -0.01}, {"member": "Cd on a site of Al, at a charge of −1", "r2SCAN": -0.016, "HSE06": -0.019, "PBEsol": -0.013}, {"member": "In on a site of Al, neutral", "r2SCAN": -0.017, "HSE06": -0.016, "PBEsol": -0.014}, {"member": "Sn on a site of Al, at a charge of +1", "r2SCAN": 0.03, "HSE06": 0.034, "PBEsol": 0.033}, {"member": "Sb on a site of Al, neutral", "r2SCAN": -0.051, "HSE06": -0.053, "PBEsol": -0.051}, {"member": "Tl on a site of Al, neutral", "r2SCAN": -0.021, "HSE06": -0.019, "PBEsol": -0.017}], "agreement": {"margin": 0.01, "all methods": {"on_each_member's_sign": {"agree": 15, "disagree": 0, "too_close_to_tell": 5}, "on_each_pair's_order": {"agree": 154, "disagree": 0, "too_close_to_tell": 36}}, "HSE06 against r2SCAN": {"on_each_member's_sign": {"agree": 16, "disagree": 0, "too_close_to_tell": 4}, "on_each_pair's_order": {"agree": 157, "disagree": 0, "too_close_to_tell": 33}, "mean_difference": -0.0012, "mean_absolute_difference_as_percent_of_the_mean_size": 8.5, "mean_absolute_difference_in_changes_between_members_as_percent_of_their_mean_size": 7.6}, "PBEsol against r2SCAN": {"on_each_member's_sign": {"agree": 15, "disagree": 0, "too_close_to_tell": 5}, "on_each_pair's_order": {"agree": 155, "disagree": 0, "too_close_to_tell": 35}, "mean_difference": -0.00035, "mean_absolute_difference_as_percent_of_the_mean_size": 8.0, "mean_absolute_difference_in_changes_between_members_as_percent_of_their_mean_size": 8.7}}}]}